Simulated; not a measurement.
{"series": "Thermal ALD from Ni(PF3)4 and SiCl4 and then H2", "what_changes": "the film or its face", "about": "These values are gathered from the members' own records, and the series may have further members that aren't given here. A pair of members is compared in the methods that have both. The methods disagree on it if two put it in opposite orders, each by more than any stated margin, and it's otherwise too close to tell if one is within that margin. Signs are counted likewise. A percentage is null where the mean size is within the margin. Agreement between methods doesn't show that they're right.", "quantities": [{"quantity": "the width of the film's window of self-limited growth up to 400 °C, in K (25 for each temperature in it)", "methods_and_checks": ["Our own mean-field simulations of thermal ALD on one face of the film, every 25 °C from 50 to 650 °C, with rate constants from plane-wave DFT: rev-vdW-DF2's structures and vibrations, and each functional's single points. Doses are 10 Pa of the precursor for 2 s and 100 Pa of each co-reactant for 10 s. optB88-vdW is close kin to rev-vdW-DF2, and RPBE has no dispersion, which can give a molecule a false barrier to landing. The model has only the film's own surface and buries free carbon only where a quantity says so, so it can miss the decomposition that ends a real window. It assumes that by-products never return, so that an uphill cycle can run, that a dose of Si or B limits itself, and that just one layer of a compound film can react in a cycle, and mixes freely. It also assumes that H and a co-reactant's own species don't crowd the precursor's, though in DFT's layers they do. Many windows rest on that, so a note gives rev-vdW-DF2's value with shared crowding where it differs. Each cycle has its own list of steps, whose choice can change a carbon-bearing precursor's growth hundreds of times, and decide whether there is any. A full layer can jam, since a step's products need their whole size in it, which can give a false lack of growth. Growth can be very sensitive to those sizes: making one residue 7% smaller cut one cycle's a hundredfold, and giving fragments that differ only in H their own sizes, in place of one, moved some onsets by over 200 K, in several functionals alike. Growth counts as the film's where it's near its composition, the precursor doesn't go on depositing with its residues, and no one foreign solid stays favoured, with over one atom a nm² of its foreign elements on the face, through all the doses (in unlimited growth, the precursor's) of the last cycle, or of most of the last ones where they swing. One usually is after some dose, so a real film may be impure. Growth doesn't count as self-limited where a longer dose of the precursor, or of a co-reactant with Al or Zn, was found to raise the deposit steeply, to several layers. All four functionals put every checked deposition from a halide, a carbonyl or RuO4 too far uphill, by about half of its enthalpy's mean size, so a lack of growth, or etching, may be false even where they agree. This model missed our pass mark against published processes (70% of each outcome right, and temperatures within 50 K, better than guessing their median and 75% in order). So did an earlier version, whose cases guided its changes. It ran at its own doses, on flat faces, and is fitted to no case, but wasn't built blind to any. Growth counted, self-limited or not, at any temperature that the paper tried, unless one foreign solid stayed favoured. The figures are rev-vdW-DF2's. Its new cases are too few for a pass. Of 6 processes that grew the metal, it grew it in 3, but all of those are just old cases with one more dose. In 6 that grew an oxide or a nitride, it grew no metal, but nothing else either. For 7 precursors, its temperatures of decomposition were a mean 219 K from the published ones (42% of the absolute temperature; +162 K with its sign), or 120 K (23%; +40 K) if their carbon can become graphite, against 85 K for guessing their median. Many of the published ones are only upper bounds, and one is disputed. On the old cases, which are no test of the changes, it grew the metal in 19 of the 24 that did (RPBE in 4, and rev-vdW-DF2 in 2 if every adsorbate crowds every other), and wrongly in 3 of the 11 that didn't. It was off by 78 K (16%; +58 K) in 18 lowest reported temperatures of growth, against 47 K for guessing, and by 267 K (50%; +255 K) in 8 of decomposition, or 126 K (24%; +37 K) with graphite, against 86 K. Temperatures outside 50 to 650 °C count as those ends, and without graphite 9 of the 15 precursors didn't decompose below 650 °C. Most of the processes that grew the metal burn the ligands of Ru, Rh or Ir, and none confirms the model's growth from a chloride, or of a silicide or an aluminide. The model also missed our pass mark on published processes for Co, Cu, Ni, Pt, W and four nitrides, with no silicide or aluminide among them. They were listed beforehand, but the model was then changed after runs on closely related cycles, and a few weren't calculated. In rev-vdW-DF2 it grew the metal in 13 of 15 that did (7 if every adsorbate crowds every other, and 4 in RPBE), though two of those were only a Cu precursor's own decomposition. The count stayed at 13 until more of nitrogen's steps were added, which made it 14, but that came after these results had been seen, so the gain is no test. It grew the metal in just 2 of 12 more that had been set aside as poorer tests. It grew a conducting nitride in 2 of 10 that did, and only from 450 °C. Of 28 that gave an oxide, another nitride or nothing, it wrongly grew the conductor in 11 (4 with that crowding), and nothing in 14. With O₂ or O₃ as the only co-reactant, all 12 processes of Co, Cu, Ni and W really gave oxides, but it gave the metal in 7. It was off by a mean 122 K (23% of the absolute temperature; +89 K with its sign) in 11 lowest reported temperatures of growth, most of all on the nitrides, against 79 K for guessing their median. In 11 temperatures of decomposition, many only bounds and none on Cu or Ni, it was off by 264 K (51%; +264 K), or 135 K (26%; +84 K) with graphite, against 66 K. Those figures count as 650 °C the 2 that didn't grow below that, and the 7 that didn't decompose (1 with graphite)."], "members": [{"member": "NiSi(010)", "rev-vdW-DF2": 0.0, "r²SCAN+rVV10": 0.0, "optB88-vdW": 0.0, "RPBE": 0.0}, {"member": "NiSi(111)", "rev-vdW-DF2": 0.0, "r²SCAN+rVV10": 0.0, "optB88-vdW": 0.0, "RPBE": 0.0}, {"member": "NiSi₂(111)", "rev-vdW-DF2": 0.0, "r²SCAN+rVV10": 0.0, "optB88-vdW": 0.0, "RPBE": 0.0}, {"member": "δ-Ni₂Si(100)", "note": "Any metal from the precursor by itself grows at this compound face's rates, though it would soon cover the face, so such growth may be false. Growth counts as self-limited at 125 °C in optB88-vdW, though it's unlimited at a lower temperature. Only thresholds tell the two apart, so it may still rise in step with the dose.", "rev-vdW-DF2": 0.0, "r²SCAN+rVV10": 0.0, "optB88-vdW": 0.0, "RPBE": 0.0}], "agreement": {"margin": 25.0, "all methods but RPBE": {"on_each_member's_sign": {"agree": 0, "disagree": 0, "too_close_to_tell": 4}, "on_each_pair's_order": {"agree": 0, "disagree": 0, "too_close_to_tell": 6}}, "all methods": {"on_each_member's_sign": {"agree": 0, "disagree": 0, "too_close_to_tell": 4}, "on_each_pair's_order": {"agree": 0, "disagree": 0, "too_close_to_tell": 6}}, "r²SCAN+rVV10 against rev-vdW-DF2": {"on_each_member's_sign": {"agree": 0, "disagree": 0, "too_close_to_tell": 4}, "on_each_pair's_order": {"agree": 0, "disagree": 0, "too_close_to_tell": 6}, "mean_difference": 0.0, "mean_absolute_difference_as_percent_of_the_mean_size": null, "mean_absolute_difference_in_changes_between_members_as_percent_of_their_mean_size": null}, "optB88-vdW against rev-vdW-DF2": {"on_each_member's_sign": {"agree": 0, "disagree": 0, "too_close_to_tell": 4}, "on_each_pair's_order": {"agree": 0, "disagree": 0, "too_close_to_tell": 6}, "mean_difference": 0.0, "mean_absolute_difference_as_percent_of_the_mean_size": null, "mean_absolute_difference_in_changes_between_members_as_percent_of_their_mean_size": null}, "RPBE against rev-vdW-DF2": {"on_each_member's_sign": {"agree": 0, "disagree": 0, "too_close_to_tell": 4}, "on_each_pair's_order": {"agree": 0, "disagree": 0, "too_close_to_tell": 6}, "mean_difference": 0.0, "mean_absolute_difference_as_percent_of_the_mean_size": null, "mean_absolute_difference_in_changes_between_members_as_percent_of_their_mean_size": null}}}]}